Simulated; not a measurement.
{"property": "energy of slip along a plane", "host": "AlSb", "host_structure": "zinc-blende", "slip": "slip by 1/6[1 1 -2] on (1 1 1), in the glide set", "condition": "+2% of biaxial strain", "series": ["The slip by 1/6[1 1 -2] on (1 1 1), in the glide set in zinc-blende AlSb, by biaxial strain"], "definition": "It's the generalised stacking-fault energy: the excess over the perfect crystal, for each unit of area, as the crystal above a plane slips on that below. Its highest value is the unstable fault energy, and isn't a dislocation's Peierls barrier. On the straight path the atoms and the cell relax only along the normal. No atom relaxes along the vector, and the plane keeps its smallest cell, so a lower route may exist. The strain lies in the fault's plane, and the crystal is free along the normal.", "method": "r²SCAN, with plane waves and PAW, in a leaning periodic cell of 12 atoms with no vacuum, and one slip plane in its 21 Å. The learned potential PET-MAD mapped 99 shifts, up to 0.9 Å to either side of the straight path, in the unstrained neutral crystal. It found no route over 4% lower, and r²SCAN's top fell by under 2% when it was shaken and freed sideways. The plane waves faded out smoothly about a cutoff of 300 eV, with Gaussian smearing of 0.05 eV, and energies are taken to zero width. It was relaxed on 6×6×1 k-points, and its energy is on 10×10×1. The DFT code's search for lower electronic states ran on each final structure, and included magnetic ones. HSE06, PBEsol and LDA repeated the highest points and the end as single points on r²SCAN's structures, at 300, 300 and 300 eV. The structures were scaled by 0.997 for PBEsol and 0.989 for LDA, which brings the pure host to that functional's own volume. HSE06 took the coarser mesh, and its energies add r²SCAN's change from that to the finer one. There is no spin–orbit coupling, and no vibration or temperature. Neighbours are listed out to 3.26 Å, or to 1.22 times the nearest one's distance if that is more.", "known_errors": "The energy of slip hasn't been checked against measurements. Cells half as long again moved six curves' tops by 0.3% on average. A search on a wider grid, with about four times the points, found no lower unbroken path for any of 20 curves drawn at random. The effect of strain or of carriers hasn't been checked against measurements.", "geometry_r2SCAN": {"vector_in_the_printed_cells_ang": [2.228, 1.286, 0.0], "its_length_ang": 2.573, "gap_between_the_atomic_planes_ang": 0.853}, "straight_path": {"highest_energy_mJ_per_m2": {"r2SCAN": 1045, "HSE06": 1059, "PBEsol": 1022, "LDA": 1050}, "agreement": "The methods agree on the sign. They span 37, or 4% of their mean size.", "its_share_of_the_vector": 0.5, "steepest_slope_r2SCAN_GPa": 13.38, "curve_r2SCAN": {"share_of_the_vector": [0.1, 0.2, 0.3, 0.4, 0.5, 0.6, 0.7, 0.8, 0.9, 1.0], "energy_mJ_per_m2": [166, 496, 795, 983, 1045, 989, 810, 521, 201, 39.9], "restoring_stress_GPa": [11.23, 13.15, 9.69, 4.84, 0.12, -4.56, -9.32, -12.71, -10.92, 0.0], "expansion_along_the_normal_ang": [0.04, 0.12, 0.2, 0.26, 0.28, 0.26, 0.21, 0.15, 0.08, 0.04], "gap_on_the_mesh_eV": [1.17, 0.59, 0.24, 0.11, 0.11, 0.15, 0.27, 0.56, 1.03, 1.32], "shortest_distance_across_the_plane_ang": ["Sb–Al 2.62", "Sb–Al 2.57", "Sb–Al 2.55", "Sb–Al 2.54", "Sb–Al 2.54", "Sb–Al 2.54", "Sb–Al 2.55", "Sb–Al 2.57", "Sb–Al 2.62", "Sb–Al 2.71"]}, "at_the_highest_point_r2SCAN": {"on_the_coarser_mesh_mJ_per_m2": 1045, "nearest_inequivalent_atoms": [{"element": "Sb", "height_ang": -4.1, "neighbours_ang": "1 Al at 2.674, 3 Al at 2.710", "bader_charge_e": -1.78}, {"element": "Al", "height_ang": -3.25, "neighbours_ang": "1 Sb at 2.640, 3 Sb at 2.710", "bader_charge_e": 1.82}, {"element": "Sb", "height_ang": -0.61, "neighbours_ang": "2 Al at 2.539, 1 Al at 2.640", "bader_charge_e": -1.81}, {"element": "Al", "height_ang": 0.61, "neighbours_ang": "2 Sb at 2.539, 1 Sb at 2.647", "bader_charge_e": 1.79}, {"element": "Sb", "height_ang": 3.26, "neighbours_ang": "1 Al at 2.647, 3 Al at 2.708", "bader_charge_e": -1.81}, {"element": "Al", "height_ang": 4.1, "neighbours_ang": "1 Sb at 2.673, 3 Sb at 2.708", "bader_charge_e": 1.8}], "cell_ang": [[4.456, 0.0, 0.0], [2.228, 3.859, 0.0], [1.114, 0.643, 21.474]], "atoms_ang": ["Al 2.228 1.286 0.296", "Sb 2.228 1.286 2.969", "Al 4.456 2.573 3.828", "Sb 4.456 2.573 6.502", "Al 6.684 3.859 7.353", "Sb 6.684 3.859 9.993", "Al 3.342 1.929 11.212", "Sb 3.342 1.929 13.859", "Al 5.570 3.216 14.706", "Sb 5.570 3.216 17.379", "Al 1.114 0.643 18.238", "Sb 1.114 0.643 20.911"]}}, "energy_at_the_straight_path's_end_mJ_per_m2": {"r2SCAN": 39.9, "HSE06": 36.4, "PBEsol": 31.3, "LDA": 33.3}, "perfect_crystal_r2SCAN": {"space_group": "F-43m (216)", "unstrained_cell_to_which_the_indices_refer": {"a_ang": 6.178, "b_ang": 6.178, "c_ang": 6.178, "alpha": 90.0, "beta": 90.0, "gamma": 90.0}, "bulk_modulus_at_fixed_shape_and_sites_GPa": 56, "unstrained_gap_eV": 1.5, "stress_xx_yy_zz_GPa_tension_positive": [2.3, 2.3, 0.0], "atoms": [{"element": "Al", "neighbours_ang": "1 Sb at 2.678, 3 Sb at 2.710", "bader_charge_e": 1.79}, {"element": "Sb", "neighbours_ang": "1 Al at 2.678, 3 Al at 2.710", "bader_charge_e": -1.79}]}, "run_times": ["r²SCAN relaxation of the perfect crystal, in the DFT code (2 atoms): 8 s on 8 vCPUs (AMD EPYC).", "a search of paths of slip on the learned potential PET-MAD (8 atoms): 14 s on 16 vCPUs (AMD EPYC).", "r²SCAN single points of the perfect crystal, in the DFT code (12 atoms): 27 s on 8 vCPUs (AMD EPYC 9755).", "r²SCAN relaxations and single points along a slip, in the DFT code, 2 runs (12 atoms): 49 to 190 s each on 16 vCPUs (Intel Xeon 6975P-C, Intel Xeon Platinum 8488C).", "HSE06 single points on r²SCAN's structures, in the DFT code (12 atoms): 141 s on 16 vCPUs (AMD EPYC 9755).", "PBEsol search for the perfect crystal's volume, in the DFT code (2 atoms): 4 s on 8 vCPUs (AMD EPYC).", "PBEsol single points on r²SCAN's structures, in the DFT code (12 atoms): 32 s on 16 vCPUs (AMD EPYC 9755).", "LDA search for the perfect crystal's volume, in the DFT code (2 atoms): 4 s on 8 vCPUs (AMD EPYC).", "LDA single points on r²SCAN's structures, in the DFT code (12 atoms): 29 s on 16 vCPUs (Intel Xeon 6975P-C)."]}